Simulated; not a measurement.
{"formula": "CaAu2F8", "space_group": "Pnnm", "property": "elastic stiffness", "method": {"name": "r²SCAN, from the stresses under small strains with the atoms relaxed, at 0 K", "program": "dft", "known_error": "In our tests of r²SCAN on semiconductors and insulators without moments, the bulk modulus was typically 6% from the measured one (167 crystals), and the shear modulus 4%, mostly too high (57)."}, "notes": ["The values leave out spin–orbit coupling.", "The remaining notes are on the crystal's structure and ground state.", "In our tests on compounds of Rh, Ir, Pd, Pt or Au with oxygen or a halogen, the gap in r²SCAN was typically 30 to 50% narrower than HSE06's, which may itself be too wide.", "With spin–orbit coupling a gap in r²SCAN is usually too narrow, so it needn't be nearer the real one than the gap without."], "caution": "Some of these results are doubtful; see the notes after them.", "values": {"bulk_modulus_GPa": null, "shear_modulus_GPa": null, "young_modulus_GPa": null, "poisson_ratio": null, "elastically_stable": null, "elastic_constants_GPa": null, "density_g_per_cm3": 5.66}, "structure": {"cell": {"a": 5.538, "b": 10.962, "c": 5.667}, "sites": [["Ca", "2a", 0, 0, 0], ["Au", "4g", 0.1868, 0.3073, 0], ["F", "8h", 0.1559, 0.1776, 0.2281], ["F", "8h", 0.2146, 0.432, 0.2394]], "relaxed_in": "r²SCAN", "starting_structure": "a guess, made by putting other elements into another crystal's structure, and relaxing or resizing it with learned potentials"}, "ground_state": {"method": "r²SCAN", "program": "dft", "energy_above_hull_meV_per_atom": 28, "magnetic_order": "none"}, "notes_on_the_results": {"notes": ["A strain of about 1% moves atoms by up to 0.31 Å, too far for the stresses to be taken as linear in it, so there are no reliable elastic constants. The crystal is very soft along that motion, or unstable. Atoms of the site F2, counting that element's sites in the structure's order, move furthest, one of them roughly along [012], under the strain ε₂ = +0.1%, ε₃ = −0.1%, ε₄ = −1.5%, ε₅ = +1.5%, ε₆ = −0.1% (x along a and y in the plane of a and b).", "A linear fit to the stresses all the same gives, in GPa, C₁₁ = 16.8, C₁₂ = 25.9, C₁₃ = 10.0, C₂₂ = 79.9, C₂₃ = 25.1, C₃₃ = 43.9, C₄₄ = 8.4, C₅₅ = −37.9, C₆₆ = 11.4 (atoms relaxed under strains of about 1%, x along a and y in the plane of a and b). By those the crystal would be mechanically unstable, but such a fit can't show that it is. These numbers may be far off, and don't count as results.", "The remaining notes are on the crystal's structure and ground state.", "The crystal's relaxation began in space group P2_1/c with 22 atoms in the primitive cell, and ended within 0.03 Å of the higher symmetry of space group Pnnm.", "The crystal lies 28 meV per atom above another structure of this formula, one built by analogy with a form of CdAu₂F₈, in space group P4/mcc."]}, "run_times": {"this_property": ["r²SCAN relaxation in a fixed cell for the elastic constants, 8 runs (22 atoms, 60 k-points): from 21 s (5 steps) to 63 s (8 steps) on 16 vCPUs (Intel Xeon), summing to 5.2 min."]}}